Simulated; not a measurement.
{"formula": "ZnPtTeO6", "space_group": "P4_2nm", "property": "elastic stiffness", "method": {"name": "r²SCAN, from the stresses under strains of about 1% with the atoms relaxed, at 0 K", "program": "dft", "known_error": "In our tests of r²SCAN on semiconductors and insulators without moments, the bulk modulus was typically 6% from the measured one (167 crystals), and the shear modulus 4%, mostly too high (57)."}, "notes": ["The constants are the independent ones, in Voigt's notation, with x along a and y in the plane of a and b.", "The first three moduli are a polycrystal's, as Hill's means of Reuss's and Voigt's bounds, and they give the sound speeds and the Debye temperature. The hydrostatic bulk modulus is a single crystal's, in the limit of zero pressure. The minimum conductivity is Cahill's estimate of what vibrations alone would carry in the same solid fully disordered, at high temperature, and isn't the crystal's.", "An elastically stable crystal can still have unstable vibrations.", "The values leave out spin–orbit coupling.", "The remaining notes are on the crystal's structure and ground state.", "The gap of an oxide of Zn, Cd, In or tetravalent Sn in r²SCAN is often half the real one."], "caution": "Some of these results are doubtful; see the notes after them.", "values": {"bulk_modulus_GPa": 209, "shear_modulus_GPa": 82.8, "young_modulus_GPa": 219, "poisson_ratio": 0.32, "elastically_stable": true, "elastic_constants_GPa": {"C11": 244, "C12": 201, "C13": 142, "C33": 447, "C44": 93.0, "C66": 185}, "density_g_per_cm3": 8.13, "hydrostatic_bulk_modulus_GPa": 206, "bulk_modulus_bounds_GPa": [206, 212], "shear_modulus_bounds_GPa": [61.4, 104], "universal_anisotropy_index": 3.5, "bulk_over_shear_modulus": 2.52, "young_moduli_along_x_y_z_GPa": [76.7, 76.7, 356], "linear_compressibilities_along_x_y_z_per_TPa": [1.92, 1.92, 1.01], "longitudinal_sound_speed_km_per_s": 6.27, "transverse_sound_speed_km_per_s": 3.19, "mean_sound_speed_km_per_s": 3.58, "debye_temperature_K": 479, "minimum_lattice_thermal_conductivity_W_per_m_K": 1.4}, "structure": {"cell": {"a": 4.613, "c": 9.292}, "sites": [["Zn", "2a", 0, 0, 0], ["Pt", "2a", 0, 0, 0.3327], ["Te", "2a", 0, 0, 0.6683], ["O", "4c", 0.1882, 0.1882, 0.5041], ["O", "4c", 0.1928, 0.1928, 0.8275], ["O", "4c", 0.2003, 0.2003, 0.1671]], "relaxed_in": "r²SCAN", "starting_structure": "a guess, made by putting other elements into another crystal's structure, and relaxing or resizing it with learned potentials"}, "ground_state": {"method": "r²SCAN", "program": "dft", "energy_above_hull_meV_per_atom": 0, "magnetic_order": "none"}, "notes_on_the_results": {"notes": ["The crystal is so anisotropic that its polycrystal's shear modulus, and what follows from that, is only a rough guide.", "The remaining notes are on the crystal's structure and ground state.", "Learned potentials relaxed some other structures of this formula and put them higher, and DFT didn't calculate them, so one may still be lower."]}, "run_times": {"this_property": ["r²SCAN relaxation in a fixed cell for the elastic constants, 5 runs (18 atoms, 100 k-points): from 8 s (2 steps) to 24 s (5 steps) on 16 vCPUs (AMD EPYC), summing to 95 s."]}}